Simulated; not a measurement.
{"formula": "Sr3Pd7Si2", "space_group": "R-3m", "property": "orbital make-up of the electronic states", "method": {"name": "r²SCAN, with Löwdin's projections of the states", "program": "our DFT code", "known_error": "In our tests on 61 crystals, our DFT code and VASP agreed within 0.05 eV on a centre and 1 point on a share nine times in ten, but another choice of orbitals often changes a share by 10 to 60% of itself, and typically moves a centre by 0.1 eV, or by 0.3 for an early metal's d and 0.7 for a metal's p."}, "notes": ["Our DFT code projects the states on free atoms' orbitals, made orthogonal by Löwdin's method, and our own script averages over energy, so counts and shares are approximate.", "A shell's centre is the mean energy of the middle 80% of its filled states, over all its element's atoms, and its marks are the means around their 10% and 90% points. Its count includes its share of the bonds, so a formally empty shell has one too.", "Energies are from the Fermi level, and states are counted down to −12 eV, or −17 for Si 3p. A shell may have gaps between its marks, so its centre is a mean and needn't be a level. Weight in a distant band can pull a mark far out, and the centre too.", "Densities of states are of both spins, and are converged to about 5%, except beside narrow peaks and in dips. Those at the Fermi level are averaged over about 0.1 eV, so beside a steep edge they take in its tail.", "The rest of the states lies in shells that aren't named, such as most elements' outer s, or in no orbital, as between the atoms. Most metals' empty p shells aren't projected on, so their neighbours' counts and shares take in part of that weight.", "The empty d shell of Sr is projected on for the shares, and not for the counts.", "The d shell of Sr is wide enough to take in part of the neighbours' states, so its weight at the Fermi level can be too high."], "structure": {"cell": {"a": 5.74, "c": 24.381}, "sites": [["Sr", "3a", 0, 0, 0], ["Sr", "6c", 0, 0, 0.1424], ["Pd", "3b", 0, 0, 0.5], ["Pd", "18h", 0.1652, 0.8348, 0.4047], ["Si", "6c", 0, 0, 0.3318]], "relaxed_in": "r²SCAN", "starting_structure": "a guess, made by putting other elements into another crystal's structure, and relaxing or resizing it with learned potentials"}, "values": {"filled_shells": {"Pd 4d": {"electrons_per_atom": 9.4, "centre_eV": -3.3, "lower_mark_eV": -5.0, "upper_mark_eV": -1.8}, "Si 3p": {"electrons_per_atom": 2.9, "centre_eV": -4.16, "lower_mark_eV": -6.1, "upper_mark_eV": -0.5}}, "states_at_the_fermi_level_per_eV_per_atom": 0.39, "mean_states_per_eV_per_atom_in_ranges_from_the_fermi_level": {"−1.5 to 0 eV": 0.4, "−0.3 to 0 eV": 0.4, "0 to 0.3 eV": 0.35, "0 to 1.5 eV": 0.43}, "shares_at_the_fermi_level_percent": {"Pd 4d": 36, "Si 3p": 22, "Sr 4d": 18, "the rest": 24}, "states_at_the_fermi_level_per_eV_per_atom_of_its_element": {"Sr 4d": 0.28, "Pd 4d": 0.24, "Si 3p": 0.52}}, "ground_state": {"method": "r²SCAN", "program": "our DFT code", "energy_above_hull_meV_per_atom": 5, "magnetic_order": "none"}, "notes_on_the_results": {"notes": ["Within 1.5 eV of the Fermi level the density of states, per eV and atom and averaged over about 0.1 eV, is highest (0.58) at the lower end of that range. Within 1.5 eV of the Fermi level it is lowest (0.27) at −0.45 eV."]}, "run_times": {"this_property": ["Our DFT code, r²SCAN single point with density of states, 2 runs (12 atoms, 7×7×7 k-mesh, 14×14×14 k-mesh for the density of states): 38 to 43 s each on 16 vCPUs (AMD EPYC).", "Of these, the runs added for the analysis of the shells (methods run: r²SCAN) used 10 vCPU-minutes.", "Of these, the runs added for the analysis of the Fermi level (methods run: r²SCAN) used 11 vCPU-minutes.", "A calculation may also rest on runs that weren't added for it."]}}